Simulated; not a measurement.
{"formula": "Rb2TcF7", "space_group": "Pmmn", "property": "effective masses", "method": {"name": "r²SCAN without spin–orbit coupling or phonons, as the bare bands' conductivity masses, averaged over each edge's carriers at 300 K", "program": "The DFT code and BoltzTraP2 26.3.1"}, "notes": ["A carrier's mass is the harmonic mean over directions.", "The distance to the next band is the least at one k-point, among the states within 0.1 eV of the edge.", "The masses are averaged over magnetic domains.", "The moments are held in their order, which a real crystal may have lost at 300 K. Another order, even of nearly the same energy, can halve or double a heavy mass.", "Values are capped at 50 mₑ. A heavier mass is only rough, and the interpolation's noise can make it far too light.", "The remaining notes are on the crystal's structure and ground state.", "r²SCAN can choose the wrong magnetic order, or give one to a crystal that really has none."], "caution": "Some of these results are doubtful; see the notes after them.", "values": {"electron_mass_mₑ": "over 50", "electron_masses_by_direction_mₑ": {"along b": "over 50", "along a": "over 50", "along c": "over 50"}, "electron_density_of_states_mass_mₑ": 34, "effective_density_of_conduction_states_at_300_K_per_cm3": 5.1e+21, "distance_to_the_next_conduction_band_of_its_spin_eV": 0.0, "hole_mass_mₑ": "over 50", "hole_masses_by_direction_mₑ": {"along b": "over 50", "along a": "over 50", "along c": "over 50"}, "hole_density_of_states_mass_mₑ": 28, "effective_density_of_valence_states_at_300_K_per_cm3": 3.8e+21, "distance_to_the_next_valence_band_of_its_spin_eV": 0.0}, "structure": {"origin_choice": 2, "cell": {"a": 5.857, "b": 5.973, "c": 10.304}, "sites": [["Rb", "2a", 0.25, 0.25, 0.1392], ["Rb", "2b", 0.25, 0.75, 0.5071], ["Tc", "2a", 0.25, 0.25, 0.736], ["F", "2a", 0.25, 0.25, 0.547], ["F", "4e", 0.25, 0.0567, 0.8863], ["F", "8g", 0.0106, 0.0355, 0.6992]], "relaxed_in": "r²SCAN", "starting_structure": "a guess, made by putting other elements into another crystal's structure, and relaxing or resizing it with learned potentials"}, "ground_state": {"method": "r²SCAN", "program": "dft", "energy_above_hull_meV_per_atom": 0, "magnetic_order": "antiferromagnetic"}, "notes_on_the_results": {"notes": ["Electrons: 660 mₑ along b, 670 along a and 3100 along c, with a harmonic mean of 900. Their density-of-states mass, with all bands and valleys, is 34.4 mₑ. At the edge's own wavevector, the next band of its spin lies 0.01 eV higher. Among the states within 0.1 eV of the edge, that vertical distance falls to zero.", "Holes: 140 mₑ along b, 140 along a and 760 along c, with a harmonic mean of 190. Their density-of-states mass, with all bands and valleys, is 28.5 mₑ. At the edge's own wavevector, the next band of its spin lies 0.01 eV lower. Among the states within 0.1 eV of the edge, that vertical distance falls to zero.", "The gap of these bands, 2.34 eV, is well under HSE06's, 3.93, so their edges may be other states than the real ones, or have other shapes.", "The magnetic cell is twice as large as the crystal's primitive cell. That folds the bands, so the next band can be the same one, brought from another wavevector.", "The remaining notes are on the crystal's structure and ground state.", "Without a U, the gap in r²SCAN of a compound with moments on an open d shell can be several times too narrow."], "on_the_method": {"known_error": "We have no test on magnets or on bands as narrow as its electrons' and holes', whose masses depend strongly on the functional, and whose real carriers often hop as small polarons."}}, "run_times": {"this_property": ["r²SCAN single point with band energies, 5 runs (40 atoms, 72 k-points, spin-polarised): from 23 s (bands at 30 k-points) to 2.3 min (bands at 320 k-points) on 16 vCPUs, summing to 5.8 min.", "BoltzTraP2, band interpolation and Boltzmann transport (40 atoms, 20 bands, 30 irreducible k-points): 2 s on 4 vCPUs (AMD EPYC).", "Together these used 93 vCPU-minutes."]}}